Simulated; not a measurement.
{"series": "Adsorption of aromatic rings on amorphous Si₂N₂O with 1.7 NH₂, 3.4 OH and 3.4 NH per nm²", "what_changes": "the ring", "about": "These values are gathered from the members' own records, and the series may have further members that aren't given here. A pair of members is compared in the methods that have both. The methods disagree on it if two put it in opposite orders, each by more than any stated margin, and it's otherwise too close to tell if one is within that margin. Signs are counted likewise. A percentage is null where the mean size is within the margin. Agreement between methods doesn't show that they're right.", "quantities": [{"quantity": "adsorption energy, in eV", "methods_and_checks": ["Plane-wave PAW DFT, with one adsorbate in a periodic slab's cell. A learned potential proposed the poses, r²SCAN+rVV10 relaxed the best, and the other functionals took its lowest structure, which they relaxed again on metals and left as it was elsewhere, so another form may be lower in them. Each value is for the lowest structure found in which the adsorbate stays whole, counted from the clean slab and the free adsorbate, and is negative for binding. A member that reacted in every start, or in effect in its lowest structure, is missing. Reactions weren't searched for and no barrier was calculated, so a member with no remark on a lower product may be only metastable too. Members can also differ in their cell, as each one's coverage shows, and unlike surfaces in their slab's thickness and in how fully they're ended."], "members": [{"member": "C6H6", "note": "0.8 per nm²; no bond to the surface; counted from a metastable form of the clean slab; its class is unchecked against measurements", "r²SCAN+rVV10": -0.49, "rev-vdW-DF2": -0.44, "RPBE-D3": -0.52, "HSE06-D3": -0.58, "ωB97M-V": -0.52}, {"member": "pyrrole", "note": "0.8 per nm²; hydrogen-bonded; counted from a metastable form of the clean slab; its class is unchecked against measurements", "r²SCAN+rVV10": -0.69, "rev-vdW-DF2": -0.65, "RPBE-D3": -0.71, "HSE06-D3": -0.77, "ωB97M-V": -0.68}, {"member": "thiophene", "note": "0.8 per nm²; no bond to the surface; counted from a metastable form of the clean slab; its class is unchecked against measurements", "r²SCAN+rVV10": -0.52, "rev-vdW-DF2": -0.46, "RPBE-D3": -0.53, "HSE06-D3": -0.63, "ωB97M-V": -0.56}, {"member": "imidazole", "note": "0.8 per nm²; hydrogen-bonded; counted from a metastable form of the clean slab; its class is unchecked against measurements", "r²SCAN+rVV10": -0.86, "rev-vdW-DF2": -0.79, "RPBE-D3": -0.72, "HSE06-D3": -0.87, "ωB97M-V": -0.86}, {"member": "triazole", "note": "0.8 per nm²; hydrogen-bonded; counted from a metastable form of the clean slab; its class is unchecked against measurements", "r²SCAN+rVV10": -0.86, "rev-vdW-DF2": -0.83, "RPBE-D3": -0.77, "HSE06-D3": -0.91, "ωB97M-V": -0.82}, {"member": "benzotriazole", "note": "0.8 per nm²; hydrogen-bonded; counted from a metastable form of the clean slab; its class is unchecked against measurements", "r²SCAN+rVV10": -1.09, "rev-vdW-DF2": -1.04, "RPBE-D3": -1.02, "HSE06-D3": -1.18, "ωB97M-V": -1.13}], "agreement": {"margin": 0.05, "all methods": {"on_each_member's_sign": {"agree": 6, "disagree": 0}, "on_each_pair's_order": {"agree": 12, "disagree": 0, "too_close_to_tell": 3}}, "rev-vdW-DF2 against r²SCAN+rVV10": {"on_each_member's_sign": {"agree": 6, "disagree": 0}, "on_each_pair's_order": {"agree": 13, "disagree": 0, "too_close_to_tell": 2}, "mean_difference": 0.05, "mean_absolute_difference_as_percent_of_the_mean_size": 6.7, "mean_absolute_difference_in_changes_between_members_as_percent_of_their_mean_size": 6.2}, "RPBE-D3 against r²SCAN+rVV10": {"on_each_member's_sign": {"agree": 6, "disagree": 0}, "on_each_pair's_order": {"agree": 12, "disagree": 0, "too_close_to_tell": 3}, "mean_difference": 0.04, "mean_absolute_difference_as_percent_of_the_mean_size": 8.0, "mean_absolute_difference_in_changes_between_members_as_percent_of_their_mean_size": 30.1}, "HSE06-D3 against r²SCAN+rVV10": {"on_each_member's_sign": {"agree": 6, "disagree": 0}, "on_each_pair's_order": {"agree": 13, "disagree": 0, "too_close_to_tell": 2}, "mean_difference": -0.0717, "mean_absolute_difference_as_percent_of_the_mean_size": 9.5, "mean_absolute_difference_in_changes_between_members_as_percent_of_their_mean_size": 15.0}, "ωB97M-V against r²SCAN+rVV10": {"on_each_member's_sign": {"agree": 6, "disagree": 0}, "on_each_pair's_order": {"agree": 13, "disagree": 0, "too_close_to_tell": 2}, "mean_difference": -0.01, "mean_absolute_difference_as_percent_of_the_mean_size": 3.5, "mean_absolute_difference_in_changes_between_members_as_percent_of_their_mean_size": 13.8}}}]}